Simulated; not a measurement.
{"material": "Pmmn CuTe(001) on Ibam SiS₂(010)", "family": "metals on semiconductors and insulators", "design": {"substrate": "SiS2", "film": "CuTe", "fit": 1}, "method": "One abrupt interface between two stoichiometric slabs in vacuum, at 0 K, with the film strained to the substrate. Indices are on the axes of each space group's standard setting. Each crystal was relaxed beforehand in r²SCAN+rVV10 in VASP. The learned potential PET-MAD ranked its faces and endings, and with D3 chose the arrangement, and but for magnetic metals and some other magnets set the film's thinning and inner displacements and each slab's far face, which DFT holds as they are. r²SCAN+rVV10 in our DFT code (PAW, 480 eV, dipole correction) relaxed up to 6 Å on each side of the interface, and the same atoms of each slab alone, for up to three pairs of endings. The values are those of the pair with the highest work of separation less the cost of its two cuts, which is the potential's less what the bare slabs gain in DFT. Band edges are those of the unstrained bulk crystals in HSE06, plus any spin–orbit shift from r²SCAN in VASP, lined up by the atoms' potentials in each slab's middle, and followed to the interface along any field there.", "check_against_measurements": {"summary": "The barriers were compared with published measurements on 249 pairs, whatever face was measured and with a pair's two barriers related by its measured gap, and were 0.45 eV off for electrons and 0.53 for holes (root mean square), with the largest misses on wide gaps. Their differences between two substrates under one metal beat predicting none, though for electrons only narrowly without the gaps of over 5 eV, but those between two metals on one substrate didn't: they were 0.44 eV off against 0.38, though 70% of those measured at 0.2 eV or more had the right sign. The works were compared with those of 62 pairs, mostly from liquid drops on ceramics or glass and then raised by 28% (the median by which the solid metals' calculated surface energies exceed their liquids' measured surface tensions), and were 0.76 J/m² too high on average, most of all on nitrides, SiC and diamond, and their differences were worse than predicting none (1.04 against 0.54 J/m²). The dipole is unchecked. Where two metals' barriers were calculated to differ by 0.65 eV or more, the measured difference was typically a third of that, so a ranking of metals is the calculation's, and may not hold in real contacts. The 25 electron barriers that were calculated at 0.6 eV or less, with 1.5 eV or more for holes, were 0.5 eV too low on average. About a fifth of the library was added after this comparison: most of its magnets, ordered alloys and semimetals, every crystal of over 24 atoms, and those with Pr, Nd or a noble gas. Eleven electron barriers with those metals, seven of them Cr's, were then 0.77 eV off, or 0.43 without Cr on BN, which was 2.2 eV too low. Three more were stopped unfinished.", "properties": {"electron barrier": {"bar": "missed, with an error in a change of substrate of 0.63 eV, against a bar of 0.40 and 1.31 for predicting no change", "least_change_taken_as_resolved": "0.65 eV"}, "hole barrier": {"bar": "missed, with an error in a change of substrate of 0.80 eV, against a bar of 0.40 and 1.71 for predicting no change", "least_change_taken_as_resolved": "0.8 eV"}}, "failed": {"a barrier's change between two metals on one substrate": "an error of 0.44 eV, against a bar of 0.40 and 0.38 for predicting no change", "work of separation": "an error in a change of 1.04 J/m², against a bar of 0.45 and 0.54 for predicting no change"}}, "warnings": ["Nothing tests how far the two crystals would react in time, or whether this interface could be grown. Other faces, endings or oxygen contents can give very different values."], "caution": "Some of these results are doubtful; see the notes after them.", "substrate": {"formula": "SiS2", "space_group": "Ibam", "lattice_lengths_A": [5.58, 9.494, 5.525], "face": "(010)", "cells_in_the_ending": 1, "outer_planes_before_relaxing": "S₂, Si₂ at 1.1 Å, S₂ at 2.3 Å", "on_the_relaxed_bare_face": "each element's outermost atom lies at a depth of 0.0 Å for S and 1.2 Å for Si", "hse06_gap_eV": 3.88, "r2scan_rvv10_gap_without_spin_orbit_coupling_eV": 3.13, "spin_orbit_coupling_included": false, "bare_ionisation_energy_eV": 6.88, "bare_electron_affinity_eV": 3.01}, "film": {"formula": "CuTe", "space_group": "Pmmn", "lattice_lengths_A": [3.195, 3.984, 7.101], "face": "(001)", "cells_in_the_ending": 1, "outer_planes_before_relaxing": "Te, Cu at 1.7 Å, Cu at 2.2 Å", "on_the_relaxed_bare_face": "each element's outermost atom lies at a depth of 0.0 Å for Te and 1.7 Å for Cu", "note": "The lattice lengths are the unstrained crystal's, and the bare levels the strained film's.", "bare_work_function_eV": 4.54}, "fit": "10 cells of CuTe(001) on 4 of SiS₂(010), with [010] along [101], in 123.3 Å² and 176 atoms; the film is strained by −1.1% and −2.1% in the plane and +1.6% along its normal", "values": {"electron_barrier_eV": 1.56, "hole_barrier_eV": 2.31, "work_of_separation_J_per_m2": 0.24, "shortest_distance_across_A": 3.74, "interface_dipole_eV": -0.03}, "standard_errors": {}, "definitions": {"electron_barrier_eV": "The substrate's conduction edge less the Fermi level.", "hole_barrier_eV": "The Fermi level less the substrate's valence edge.", "work_of_separation_J_per_m2": "The energy to part the interface into two relaxed slabs, with the film still strained.", "shortest_distance_across_A": "The shortest distance between an atom of the substrate and one of the film.", "interface_dipole_eV": "How far joining raises the film's levels against the substrate's, from where a common vacuum level puts them."}, "search": ["the learned potential PET-MAD, with D3's dispersion, relaxed 32 placings, and has a work of separation of 0.24 J/m² for this one", "SiS₂ ends, before relaxing and in one cell of its face, in S₂, Si₂ at 1.1 Å, S₂ at 2.3 Å", "CuTe ends, before relaxing and in one cell of its face, in Te, Cu at 1.7 Å, Cu at 2.2 Å"], "other_endings": [], "bonding": "shortest distance across 3.74 Å (Te–S, the film's atom first); contacts within 1.17 times their covalent radii and 0.7 Å of both atoms' shortest: none", "structure": {"cell_A": [[5.525, 5.58, 0.0], [-11.049, 11.159, 0.0], [0.0, 0.0, 44.8]], "symbols": "S S Si Si S S S S Si Si S S S S Si Si S S S S Si Si S S S S Si Si S S S S Si Si S S S S Si Si S S S S Si Si S S S S Si Si S S S S Si Si S S S S Si Si S S S S Si Si S S S S Si Si S S S S Si Si S S S S Si Si S S S S Si Si S S Te Cu Cu Te Te Cu Cu Te Te Cu Cu Te Te Cu Cu Te Te Cu Cu Te Te Cu Cu Te Te Cu Cu Te Te Cu Cu Te Te Cu Cu Te Te Cu Cu Te Te Cu Cu Te Te Cu Cu Te Te Cu Cu Te Te Cu Cu Te Te Cu Cu Te Te Cu Cu Te Te Cu Cu Te Te Cu Cu Te Te Cu Cu Te Te Cu Cu Te", "substrate_atoms": 96, "positions_from_the_learned_potential_A": [[-5.53, 9.52, 7.01], [-2.76, 7.23, 7.01], [-1.38, 8.37, 8.16], [-4.15, 8.37, 8.16], [-5.53, 7.21, 9.3], [-2.77, 9.53, 9.3], [-2.76, 6.75, 11.87], [-5.52, 9.99, 11.87], [-4.14, 11.16, 13.0], [-1.38, 11.16, 13.0], [-2.76, 9.99, 14.13], [-5.52, 6.75, 14.13], [-5.52, 9.54, 16.62], [-2.76, 7.2, 16.62], [-1.38, 8.37, 17.75], [-4.14, 8.37, 17.75], [-5.52, 7.2, 18.87], [-2.76, 9.54, 18.87], [-2.77, 6.78, 21.42], [-5.5, 9.96, 21.41], [-4.14, 5.61, 22.56], [-1.38, 5.62, 22.55], [-2.73, 9.98, 23.7], [0.01, 6.8, 23.67], [-5.53, 15.1, 7.01], [-2.76, 12.81, 7.01], [-6.91, 8.37, 8.16], [-4.15, 13.95, 8.16], [-5.53, 12.79, 9.3], [-8.29, 9.53, 9.3], [-2.76, 12.33, 11.87], [-5.52, 15.57, 11.87], [-9.67, 11.16, 13.0], [-6.91, 11.16, 13.0], [-8.29, 9.99, 14.13], [-5.52, 12.33, 14.13], [-5.52, 15.12, 16.62], [-2.76, 12.78, 16.62], [-6.91, 8.37, 17.75], [-4.14, 13.95, 17.75], [-5.52, 12.78, 18.87], [-8.29, 9.54, 18.87], [-2.76, 12.31, 21.43], [-5.53, 15.55, 21.41], [-4.13, 11.12, 22.56], [-1.37, 11.16, 22.56], [-8.28, 9.93, 23.67], [-5.53, 6.76, 23.71], [-0.0, 3.94, 7.01], [-8.29, 12.81, 7.01], [-6.91, 13.95, 8.16], [1.38, 2.79, 8.16], [-0.0, 1.63, 9.3], [2.76, 3.95, 9.3], [-8.29, 12.33, 11.87], [0.0, 4.41, 11.87], [1.38, 5.58, 13.0], [4.14, 5.58, 13.0], [2.76, 4.41, 14.13], [0.0, 1.17, 14.13], [0.0, 3.96, 16.62], [-8.29, 12.78, 16.62], [-6.91, 13.95, 17.75], [1.38, 2.79, 17.75], [0.0, 1.62, 18.87], [2.76, 3.96, 18.87], [-8.26, 12.29, 21.43], [-0.01, 4.44, 21.43], [-9.65, 11.12, 22.54], [-6.89, 11.11, 22.55], [2.75, 4.44, 23.68], [-5.51, 12.25, 23.72], [-0.0, 9.52, 7.01], [2.76, 7.23, 7.01], [-1.38, 2.79, 8.16], [1.38, 8.37, 8.16], [-0.0, 7.21, 9.3], [-2.77, 3.95, 9.3], [2.76, 6.75, 11.87], [0.0, 9.99, 11.87], [-4.14, 5.58, 13.0], [-1.38, 5.58, 13.0], [-2.76, 4.41, 14.13], [0.0, 6.75, 14.13], [0.0, 9.54, 16.62], [2.76, 7.2, 16.62], [-1.38, 2.79, 17.75], [1.38, 8.37, 17.75], [0.0, 7.2, 18.87], [-2.76, 3.96, 18.87], [2.78, 6.76, 21.41], [0.02, 10.01, 21.43], [1.38, 5.61, 22.54], [4.15, 5.57, 22.53], [-2.76, 4.48, 23.72], [0.03, 1.13, 23.68], [-0.53, 7.52, 37.79], [0.84, 8.92, 36.11], [0.57, 6.42, 35.57], [1.95, 7.81, 33.89], [-0.55, 7.53, 30.74], [0.83, 8.93, 29.06], [0.58, 6.4, 28.56], [1.97, 7.78, 26.87], [-3.3, 4.73, 37.79], [-1.92, 6.13, 36.11], [-2.19, 3.63, 35.57], [-0.81, 5.02, 33.89], [-3.31, 4.75, 30.74], [-1.92, 6.13, 29.06], [-2.19, 3.6, 28.56], [-0.79, 4.99, 26.89], [-2.74, 9.76, 37.79], [-1.37, 11.15, 36.11], [-1.64, 8.65, 35.57], [-0.26, 10.04, 33.89], [-2.75, 9.76, 30.7], [-1.37, 11.16, 29.01], [-1.64, 8.63, 28.49], [-0.24, 10.01, 26.81], [-5.51, 6.97, 37.79], [-4.13, 8.36, 36.11], [-4.4, 5.86, 35.57], [-3.02, 7.25, 33.89], [-5.5, 6.96, 30.7], [-4.13, 8.37, 29.02], [-4.4, 5.85, 28.48], [-3.01, 7.24, 26.81], [-4.95, 11.99, 37.79], [-3.58, 13.39, 36.11], [-3.85, 10.88, 35.57], [-2.47, 12.27, 33.89], [-4.94, 11.97, 30.74], [-3.56, 13.37, 29.06], [-3.86, 10.88, 28.48], [-2.48, 12.29, 26.81], [-7.72, 9.2, 37.79], [-6.34, 10.6, 36.11], [-6.61, 8.09, 35.57], [-5.23, 9.48, 33.89], [-7.71, 9.19, 30.74], [-6.33, 10.59, 29.06], [-6.62, 8.09, 28.49], [-5.24, 9.48, 26.81], [-7.16, 14.22, 37.79], [-5.79, 15.62, 36.11], [-6.06, 13.11, 35.57], [-4.68, 14.5, 33.89], [-7.16, 14.21, 30.82], [-5.79, 15.62, 29.15], [-6.06, 13.11, 28.57], [-4.7, 14.51, 26.88], [-9.93, 11.43, 37.79], [-8.55, 12.83, 36.11], [-8.82, 10.32, 35.57], [-7.44, 11.72, 33.89], [-9.92, 11.42, 30.82], [-8.54, 12.82, 29.14], [-8.83, 10.31, 28.56], [-7.46, 11.73, 26.89], [1.68, 5.29, 37.79], [3.05, 6.69, 36.11], [2.78, 4.19, 35.57], [4.16, 5.58, 33.89], [1.66, 5.3, 30.82], [3.05, 6.69, 29.15], [2.77, 4.17, 28.62], [4.16, 5.56, 26.95], [-1.09, 2.5, 37.79], [0.29, 3.9, 36.11], [0.02, 1.4, 35.57], [1.4, 2.79, 33.89], [-1.1, 2.51, 30.82], [0.27, 3.91, 29.15], [0.02, 1.4, 28.62], [1.4, 2.77, 26.93]], "relaxed_positions_A": [[-5.53, 9.52, 7.01], [-2.76, 7.23, 7.01], [-1.38, 8.37, 8.16], [-4.15, 8.37, 8.16], [-5.53, 7.21, 9.3], [-2.77, 9.53, 9.3], [-2.76, 6.75, 11.87], [-5.52, 9.99, 11.87], [-4.14, 11.16, 13.0], [-1.38, 11.16, 13.0], [-2.76, 9.99, 14.13], [-5.52, 6.75, 14.13], [-5.52, 9.54, 16.62], [-2.76, 7.2, 16.62], [-1.38, 8.37, 17.75], [-4.14, 8.37, 17.75], [-5.52, 7.2, 18.87], [-2.76, 9.54, 18.87], [-2.77, 6.78, 21.39], [-5.5, 9.95, 21.39], [-4.14, 5.62, 22.54], [-1.38, 5.63, 22.53], [-2.74, 9.97, 23.67], [0.01, 6.81, 23.64], [-5.53, 15.1, 7.01], [-2.76, 12.81, 7.01], [-6.91, 8.37, 8.16], [-4.15, 13.95, 8.16], [-5.53, 12.79, 9.3], [-8.29, 9.53, 9.3], [-2.76, 12.33, 11.87], [-5.52, 15.57, 11.87], [-9.67, 11.16, 13.0], [-6.91, 11.16, 13.0], [-8.29, 9.99, 14.13], [-5.52, 12.33, 14.13], [-5.52, 15.12, 16.62], [-2.76, 12.78, 16.62], [-6.91, 8.37, 17.75], [-4.14, 13.95, 17.75], [-5.52, 12.78, 18.87], [-8.29, 9.54, 18.87], [-2.77, 12.31, 21.41], [-5.53, 15.55, 21.39], [-4.13, 11.12, 22.54], [-1.37, 11.16, 22.54], [-8.28, 9.93, 23.63], [-5.53, 6.76, 23.67], [-0.0, 3.94, 7.01], [-8.29, 12.81, 7.01], [-6.91, 13.95, 8.16], [1.38, 2.79, 8.16], [-0.0, 1.63, 9.3], [2.76, 3.95, 9.3], [-8.29, 12.33, 11.87], [0.0, 4.41, 11.87], [1.38, 5.58, 13.0], [4.14, 5.58, 13.0], [2.76, 4.41, 14.13], [0.0, 1.17, 14.13], [0.0, 3.96, 16.62], [-8.29, 12.78, 16.62], [-6.91, 13.95, 17.75], [1.38, 2.79, 17.75], [0.0, 1.62, 18.87], [2.76, 3.96, 18.87], [-8.26, 12.3, 21.41], [-0.01, 4.44, 21.41], [-9.65, 11.12, 22.52], [-6.89, 11.11, 22.53], [2.75, 4.44, 23.65], [-5.51, 12.25, 23.69], [-0.0, 9.52, 7.01], [2.76, 7.23, 7.01], [-1.38, 2.79, 8.16], [1.38, 8.37, 8.16], [-0.0, 7.21, 9.3], [-2.77, 3.95, 9.3], [2.76, 6.75, 11.87], [0.0, 9.99, 11.87], [-4.14, 5.58, 13.0], [-1.38, 5.58, 13.0], [-2.76, 4.41, 14.13], [0.0, 6.75, 14.13], [0.0, 9.54, 16.62], [2.76, 7.2, 16.62], [-1.38, 2.79, 17.75], [1.38, 8.37, 17.75], [0.0, 7.2, 18.87], [-2.76, 3.96, 18.87], [2.78, 6.77, 21.39], [0.02, 10.01, 21.41], [1.38, 5.62, 22.52], [4.15, 5.58, 22.51], [-2.75, 4.48, 23.69], [0.03, 1.14, 23.65], [-0.54, 7.52, 37.94], [0.84, 8.91, 36.26], [0.57, 6.41, 35.71], [1.95, 7.8, 34.04], [-0.55, 7.54, 30.76], [0.84, 8.92, 29.07], [0.57, 6.41, 28.56], [1.96, 7.79, 26.87], [-3.3, 4.73, 37.94], [-1.92, 6.12, 36.26], [-2.2, 3.62, 35.71], [-0.81, 5.01, 34.04], [-3.31, 4.74, 30.76], [-1.92, 6.13, 29.08], [-2.2, 3.61, 28.56], [-0.8, 5.0, 26.89], [-2.75, 9.75, 37.94], [-1.37, 11.15, 36.26], [-1.64, 8.64, 35.71], [-0.26, 10.03, 34.04], [-2.75, 9.75, 30.73], [-1.37, 11.15, 29.05], [-1.64, 8.64, 28.51], [-0.26, 10.02, 26.83], [-5.51, 6.96, 37.94], [-4.13, 8.36, 36.26], [-4.41, 5.85, 35.71], [-3.02, 7.24, 34.04], [-5.51, 6.97, 30.73], [-4.13, 8.36, 29.04], [-4.4, 5.85, 28.5], [-3.01, 7.23, 26.83], [-4.96, 11.98, 37.94], [-3.58, 13.38, 36.26], [-3.85, 10.87, 35.71], [-2.47, 12.26, 34.04], [-4.94, 11.98, 30.76], [-3.56, 13.37, 29.08], [-3.85, 10.87, 28.5], [-2.47, 12.28, 26.83], [-7.72, 9.19, 37.94], [-6.34, 10.59, 36.26], [-6.62, 8.08, 35.71], [-5.23, 9.47, 34.04], [-7.71, 9.18, 30.76], [-6.33, 10.58, 29.09], [-6.61, 8.08, 28.51], [-5.25, 9.49, 26.82], [-7.17, 14.21, 37.94], [-5.79, 15.61, 36.26], [-6.06, 13.1, 35.71], [-4.68, 14.5, 34.04], [-7.16, 14.21, 30.8], [-5.78, 15.61, 29.13], [-6.05, 13.1, 28.56], [-4.69, 14.51, 26.88], [-9.93, 11.42, 37.94], [-8.55, 12.82, 36.26], [-8.82, 10.32, 35.71], [-7.44, 11.71, 34.04], [-9.92, 11.42, 30.79], [-8.54, 12.82, 29.12], [-8.82, 10.31, 28.56], [-7.45, 11.72, 26.89], [1.67, 5.28, 37.94], [3.05, 6.68, 36.26], [2.78, 4.18, 35.71], [4.16, 5.57, 34.04], [1.66, 5.3, 30.79], [3.05, 6.69, 29.13], [2.78, 4.17, 28.6], [4.16, 5.57, 26.93], [-1.09, 2.49, 37.94], [0.29, 3.89, 36.26], [0.01, 1.39, 35.71], [1.4, 2.78, 34.04], [-1.1, 2.51, 30.8], [0.28, 3.9, 29.12], [0.02, 1.39, 28.6], [1.4, 2.78, 26.91]], "largest_force_eV_per_A": 0.042}, "notes_on_the_results": {"known_limit": "Against measurements of liquid metals on crystals with a gap, this method's works of separation did worse than predicting no change. They are those of ideal, clean faces, and can be many times the measured ones, above all on diamond, SiC and nitrides. Our DFT code often warns that a k-mesh, which is shifted off Γ, lacks the crystal's symmetry. For 107 bulk crystals with that warning, the HSE06 gaps were within 0.1 eV of VASP's. Its effect on the slabs is untested. "}, "run_times": ["structure search with the learned potential PET-MAD and D3 (176 atoms): 278 s on 16 vCPUs (Intel Xeon).", "r²SCAN+rVV10 potentials and edges of a bulk crystal in our DFT code (6 atoms): 4 s on 16 vCPUs (AMD EPYC).", "HSE06 band edges of a bulk crystal in our DFT code (6 atoms): 7 s on 16 vCPUs (AMD EPYC).", "r²SCAN+rVV10 relaxation of a slab in our DFT code, 3 runs (80 to 176 atoms): 38 to 358 s each on 16 vCPUs (AMD EPYC).", "r²SCAN+rVV10 single point of a slab in our DFT code, 3 runs (80 to 176 atoms): 56 to 317 s each on 16 vCPUs (AMD EPYC, Intel Xeon)."]}